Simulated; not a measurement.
{"material": "Ia-3 In₂O₃(100) on I-42m Cu₂ZnGeS₄(001)", "family": "junctions of semiconductors and insulators", "design": {"substrate": "Cu2ZnGeS4", "film": "In2O3", "fit": 1}, "method": "One abrupt interface between two stoichiometric slabs in vacuum, at 0 K, with the film strained to the substrate. Indices are on the axes of each space group's standard setting. Each crystal was relaxed beforehand in r²SCAN+rVV10 in VASP. The learned potential PET-MAD ranked its faces and endings, and with D3 chose the arrangement, and but for magnetic metals and some other magnets set the film's thinning and inner displacements and each slab's far face, which DFT holds as they are. r²SCAN+rVV10 in our DFT code (PAW, 480 eV, dipole correction) relaxed up to 6 Å on each side of the interface, and the same atoms of each slab alone, for up to three pairs of endings. The values are those of the pair with the highest work of separation less the cost of its two cuts, which is the potential's less what the bare slabs gain in DFT. That pair's bare film is then compared, by its shape, with a table, made once beforehand, of the substrates that this library's calculations relaxed for the same cut of its face. Here the most like of them lies clearly above the lowest in a cell that tiles this one, of those with no more paired anions. So the film is also started from that lowest slab, strained to fit, and relaxed and run in the same way as the search's. It ends 0.28 J/m² lower, so the work of separation, the film's bare levels and the dipole are that film's. The field that carries the film's band edges to the interface in the joined cell is still fitted with the search's own film. Band edges are those of the unstrained bulk crystals in HSE06, plus any spin–orbit shift, lined up by the atoms' potentials in each slab's middle, and followed to the interface along any field there. The spin–orbit shifts of Cu₂ZnGeS₄ and In₂O₃ are from r²SCAN in VASP.", "check_against_measurements": {"summary": "The valence offsets were compared with published measurements on 103 pairs, whatever face was measured, and the conduction offsets on 40, many of them derived from measured gaps. They were 0.91 and 0.93 eV off (root mean square). Half of the valence offsets were within 0.38 eV, but 19 missed by over 1 eV, and the worst by 3.9 eV. Sorted afterwards, those with a face that is said to be made neutral by a partly filled plane, or with a warning of a field, did no better than predicting no change, and those with a gap of over 6 eV were about 1.2 eV off. The work and the dipole are unchecked. About a fifth of the library was added after this comparison: most of its magnets, ordered alloys and semimetals, every crystal of over 24 atoms, and those with Pr, Nd or a noble gas.", "properties": {"valence offset": {"bar": "missed, with a mean error in a change of 0.92 eV, against a bar of 0.35 and 1.76 for predicting no change", "least_change_taken_as_resolved": "0.95 eV"}, "conduction offset": {"bar": "missed, with a mean error in a change of 0.70 eV, against a bar of 0.35 and 1.42 for predicting no change", "least_change_taken_as_resolved": "0.95 eV"}}}, "known_limit": "Our DFT code often warns that a k-mesh, which is shifted off Γ, lacks the crystal's symmetry. For 107 bulk crystals with that warning, the HSE06 gaps were within 0.1 eV of VASP's. Its effect on the slabs is untested.", "warnings": ["Only those faces of In₂O₃ that have small cells were tried, so it may have one of lower energy.", "Nothing tests how far the two crystals would react in time, or whether this interface could be grown. Other faces, endings or oxygen contents can give very different values."], "caution": "Some of these results are doubtful; see the notes after them.", "substrate": {"formula": "Cu2ZnGeS4", "space_group": "I-42m", "lattice_lengths_A": [5.262, 5.262, 10.58], "face": "(001)", "cells_in_the_ending": 1, "outer_planes_before_relaxing": "Cu, S₂ at 1.3 Å, ZnGe at 2.6 Å (the cut goes through a plane of Cu₂, and leaves it partly filled, with Cu)", "on_the_relaxed_bare_face": "each element's outermost atom lies at a depth of 0.0 Å for Cu, 0.3 Å for S, 1.6 Å for Zn and 1.7 Å for Ge", "hse06_gap_eV": 1.66, "r2scan_rvv10_gap_without_spin_orbit_coupling_eV": 0.8, "spin_orbit_coupling_included": true, "bare_ionisation_energy_eV": 5.42, "bare_electron_affinity_eV": 3.75}, "film": {"formula": "In2O3", "space_group": "Ia-3", "lattice_lengths_A": [10.15, 10.15, 10.15], "face": "(100)", "cells_in_the_ending": 1, "outer_planes_before_relaxing": "O, In₂ at 1.2 Å, In₂ at 1.5 Å, O₇ at 2.4 Å (the cut goes through a plane of O₈, and leaves it partly filled, with O)", "on_the_relaxed_bare_face": "each element's outermost atom lies at a depth of 0.0 Å for O and 1.2 Å for In", "note": "The lattice lengths are the unstrained crystal's, and the bare levels the strained film's.", "hse06_gap_eV": 2.6, "r2scan_rvv10_gap_without_spin_orbit_coupling_eV": 1.61, "spin_orbit_coupling_included": true, "bare_ionisation_energy_eV": 8.36, "bare_electron_affinity_eV": 5.76}, "fit": "1 cell of In₂O₃(100) on 4 of Cu₂ZnGeS₄(001), with [010] along [100], in 110.8 Å² and 320 atoms; the film is strained by +3.7% and +3.7% in the plane and −3.7% along its normal", "values": {"valence_offset_eV": -2.14, "conduction_offset_eV": -1.2, "work_of_separation_J_per_m2": 0.67, "shortest_distance_across_A": 1.78, "interface_dipole_eV": 0.8, "alignment": "staggered (type II), with the lower conduction edge in In₂O₃ and the higher valence edge in Cu₂ZnGeS₄"}, "standard_errors": {"valence_offset_eV": 0.2, "conduction_offset_eV": 0.2, "interface_dipole_eV": 0.2}, "definitions": {"valence_offset_eV": "The film's valence edge less the substrate's.", "conduction_offset_eV": "The film's conduction edge less the substrate's.", "work_of_separation_J_per_m2": "The energy to part the interface into two relaxed slabs, with the film still strained.", "shortest_distance_across_A": "The shortest distance between an atom of the substrate and one of the film.", "interface_dipole_eV": "How far joining raises the film's levels against the substrate's, from where a common vacuum level puts them.", "standard_errors": "Rough allowances for tied endings, a field in a slab, charge in r²SCAN's bands or a semimetal's gap on the k-mesh. They aren't statistical, and leave out the method's own error."}, "search": ["the learned potential PET-MAD, with D3's dispersion, relaxed 64 placings of 2 pairs of endings, and has a work of separation of 0.99 J/m² for this one, against its own bare slabs", "Cu₂ZnGeS₄ ends, before relaxing and in one cell of its face, in Cu, S₂ at 1.3 Å, ZnGe at 2.6 Å (the cut goes through a plane of Cu₂, and leaves it partly filled, with Cu)", "In₂O₃ ends, before relaxing and in one cell of its face, in O, In₂ at 1.2 Å, In₂ at 1.5 Å, O₇ at 2.4 Å (the cut goes through a plane of O₈, and leaves it partly filled, with O)"], "other_endings": ["with In₂O₃ ending in O₂, In₂ at 1.2 Å, In₂ at 1.5 Å, O₆ at 2.3 Å (the cut goes through a plane of O₈, and leaves it partly filled, with O₂), the search's own cells rank 0.16 J/m² behind in the same DFT, and that pair was taken no further"], "bonding": "shortest distance across 1.78 Å (O–Cu, the film's atom first); contacts within 1.17 times their covalent radii and 0.7 Å of both atoms' shortest: O–Cu 2.7 per nm² at 1.78–1.97 Å, O–Zn 0.9 per nm² at 1.96 Å, In–S 3.6 per nm² at 2.47–2.72 Å, In–Cu 0.9 per nm² at 2.77 Å", "structure": {"cell_A": [[10.525, 0.0, 0.0], [0.0, 10.525, 0.0], [0.0, 0.0, 60.48]], "symbols": "Cu S S Zn Ge S S Cu Cu S S Zn Ge S S Cu Cu S S Zn Ge S S Cu Cu S S Zn Ge S S Cu Cu S S Zn Ge S S Cu Cu S S Zn Ge S S Cu Cu S S Zn Ge S S Cu Cu S S Zn Ge S S Cu Cu S S Zn Ge S S Cu Cu S S Zn Ge S S Cu Cu S S Zn Ge S S Cu Cu S S Zn Ge S S Cu Cu S S Zn Ge S S Cu Cu S S Zn Ge S S Cu Cu S S Zn Ge S S Cu Cu S S Zn Ge S S Cu Cu S S Zn Ge S S Cu Cu S S Zn Ge S S Cu Cu S S Zn Ge S S Cu Cu S S Zn Ge S S Cu O In In In In O O O O O O O O O O O In In In In In In In In O O O O O O O O O O O O In In In In In In In In O O O O O O O O O O O O In In In In In In In In O O O O O O O O O O O O In In In In In In In In O O O O O O O O O O O O In In In In In In In In O O O O O O O O O O O O In In In In In In In In O O O O O O O O O O O O In In In In In In In In O O O O O O O O O O O In In In In O", "substrate_atoms": 160, "positions_from_the_learned_potential_A": [[2.62, 0.0, 6.91], [1.22, 1.54, 7.17], [4.03, 3.74, 7.17], [10.52, 0.0, 8.5], [2.63, 2.63, 8.55], [1.36, 3.93, 9.9], [3.9, 1.35, 9.9], [0.0, 2.63, 11.18], [2.63, 0.0, 11.2], [3.99, 3.99, 12.5], [1.28, 1.28, 12.5], [2.63, 2.63, 13.84], [0.0, 0.0, 13.84], [3.99, 1.28, 15.19], [1.28, 3.99, 15.19], [2.63, 0.0, 16.49], [0.0, 2.63, 16.49], [1.36, 1.36, 17.79], [3.91, 3.91, 17.79], [0.0, 0.0, 19.13], [2.63, 2.63, 19.13], [1.36, 3.91, 20.48], [3.91, 1.36, 20.48], [0.0, 2.63, 21.78], [2.63, 0.0, 21.78], [3.99, 3.99, 23.08], [1.28, 1.28, 23.08], [2.63, 2.63, 24.42], [0.0, 0.0, 24.42], [3.99, 1.28, 25.77], [1.28, 3.99, 25.77], [2.63, 0.0, 27.06], [0.03, 2.59, 27.07], [1.42, 1.37, 28.41], [4.02, 4.01, 28.41], [10.46, 0.11, 29.77], [2.63, 2.87, 29.65], [1.26, 3.74, 31.15], [4.08, 1.47, 30.9], [1.9, 4.64, 33.06], [2.62, 5.27, 6.91], [1.22, 6.8, 7.17], [4.03, 9.0, 7.17], [10.52, 5.27, 8.5], [2.63, 7.9, 8.55], [1.36, 9.19, 9.9], [3.9, 6.61, 9.9], [0.0, 7.89, 11.18], [2.63, 5.27, 11.2], [3.99, 9.25, 12.5], [1.28, 6.54, 12.5], [2.63, 7.89, 13.84], [0.0, 5.26, 13.84], [3.99, 6.54, 15.19], [1.28, 9.25, 15.19], [2.63, 5.26, 16.49], [0.0, 7.89, 16.49], [1.36, 6.62, 17.79], [3.91, 9.17, 17.79], [0.0, 5.26, 19.13], [2.63, 7.89, 19.13], [1.36, 9.17, 20.48], [3.91, 6.62, 20.48], [0.0, 7.89, 21.78], [2.63, 5.26, 21.78], [3.99, 9.25, 23.08], [1.28, 6.54, 23.08], [2.63, 7.89, 24.42], [0.0, 5.26, 24.42], [3.99, 6.54, 25.77], [1.28, 9.25, 25.77], [2.69, 5.19, 27.06], [10.49, 7.93, 27.07], [1.34, 6.58, 28.25], [3.87, 9.14, 28.38], [0.11, 5.11, 29.66], [2.57, 7.79, 29.66], [1.15, 8.99, 31.05], [3.52, 6.36, 30.97], [2.57, 10.52, 30.98], [7.88, 0.0, 6.91], [6.48, 1.54, 7.17], [9.29, 3.74, 7.17], [5.26, 0.0, 8.5], [7.89, 2.63, 8.55], [6.62, 3.93, 9.9], [9.16, 1.35, 9.9], [5.27, 2.63, 11.18], [7.89, 0.0, 11.2], [9.25, 3.99, 12.5], [6.54, 1.28, 12.5], [7.89, 2.63, 13.84], [5.26, 0.0, 13.84], [9.25, 1.28, 15.19], [6.54, 3.99, 15.19], [7.89, 0.0, 16.49], [5.26, 2.63, 16.49], [6.62, 1.36, 17.79], [9.17, 3.91, 17.79], [5.26, 0.0, 19.13], [7.89, 2.63, 19.13], [6.62, 3.91, 20.48], [9.17, 1.36, 20.48], [5.26, 2.63, 21.78], [7.89, 0.0, 21.78], [9.25, 3.99, 23.08], [6.54, 1.28, 23.08], [7.89, 2.63, 24.42], [5.26, 0.0, 24.42], [9.25, 1.28, 25.77], [6.54, 3.99, 25.77], [7.88, 0.01, 27.01], [5.22, 2.65, 27.1], [6.65, 1.35, 28.33], [9.17, 3.86, 28.34], [5.42, 10.41, 29.64], [7.98, 2.56, 29.75], [6.61, 3.59, 31.08], [9.31, 1.49, 31.21], [9.02, 6.57, 32.7], [7.88, 5.27, 6.91], [6.48, 6.8, 7.17], [9.29, 9.0, 7.17], [5.26, 5.27, 8.5], [7.89, 7.9, 8.55], [6.62, 9.19, 9.9], [9.16, 6.61, 9.9], [5.27, 7.89, 11.18], [7.89, 5.27, 11.2], [9.25, 9.25, 12.5], [6.54, 6.54, 12.5], [7.89, 7.89, 13.84], [5.26, 5.26, 13.84], [9.25, 6.54, 15.19], [6.54, 9.25, 15.19], [7.89, 5.26, 16.49], [5.26, 7.89, 16.49], [6.62, 6.62, 17.79], [9.17, 9.17, 17.79], [5.26, 5.26, 19.13], [7.89, 7.89, 19.13], [6.62, 9.17, 20.48], [9.17, 6.62, 20.48], [5.26, 7.89, 21.78], [7.89, 5.26, 21.78], [9.25, 9.25, 23.08], [6.54, 6.54, 23.08], [7.89, 7.89, 24.42], [5.26, 5.26, 24.42], [9.25, 6.54, 25.77], [6.54, 9.25, 25.77], [7.88, 5.27, 27.1], [5.28, 7.86, 27.1], [6.61, 6.6, 28.46], [9.18, 9.27, 28.34], [5.74, 5.65, 30.44], [7.92, 7.94, 29.66], [6.5, 8.98, 31.1], [9.46, 6.79, 30.72], [7.83, 0.03, 31.57], [8.22, 8.09, 53.57], [10.06, 1.57, 51.52], [9.65, 7.36, 52.39], [1.82, 4.57, 51.87], [7.26, 9.33, 52.22], [10.45, 5.45, 51.96], [5.61, 8.1, 51.54], [9.17, 10.41, 51.91], [3.47, 3.33, 51.66], [8.49, 2.92, 51.36], [0.61, 8.32, 51.36], [2.97, 0.13, 51.41], [6.19, 0.3, 51.18], [2.98, 5.95, 50.89], [8.4, 8.1, 50.71], [0.79, 3.02, 50.92], [9.81, 9.49, 50.02], [4.49, 9.61, 50.5], [4.32, 4.49, 50.09], [9.55, 4.39, 50.2], [2.53, 1.77, 50.32], [6.7, 7.19, 50.0], [1.6, 7.19, 49.98], [7.23, 1.74, 50.12], [3.14, 8.37, 49.24], [5.75, 3.02, 49.32], [0.45, 0.72, 49.49], [8.21, 5.79, 49.3], [2.96, 3.45, 48.85], [0.54, 5.48, 48.97], [8.28, 0.2, 48.92], [5.85, 8.76, 48.82], [8.57, 3.03, 48.68], [3.38, 0.67, 48.67], [0.36, 8.33, 48.54], [5.46, 5.85, 48.88], [7.05, 4.43, 48.05], [1.9, 9.83, 48.04], [4.43, 7.51, 47.71], [9.68, 6.73, 47.71], [9.7, 1.47, 47.75], [4.4, 2.19, 47.67], [7.06, 9.76, 47.39], [1.77, 4.47, 47.4], [5.48, 0.62, 46.7], [0.23, 3.07, 46.7], [3.38, 5.89, 46.7], [8.64, 8.34, 46.7], [0.62, 0.24, 46.58], [2.98, 8.72, 46.58], [5.88, 3.47, 46.58], [8.25, 5.49, 46.58], [0.55, 5.92, 46.17], [8.31, 0.66, 46.17], [3.05, 3.04, 46.17], [5.82, 8.3, 46.17], [4.43, 4.48, 45.29], [9.7, 4.48, 45.29], [9.69, 9.74, 45.29], [4.43, 9.74, 45.29], [7.41, 7.11, 45.29], [1.46, 1.85, 45.29], [6.72, 1.85, 45.29], [2.14, 7.11, 45.29], [8.31, 3.04, 44.41], [0.56, 8.3, 44.41], [5.82, 5.92, 44.41], [3.04, 0.66, 44.41], [8.24, 8.72, 44.0], [5.89, 0.24, 44.0], [2.99, 5.49, 44.0], [0.62, 3.47, 43.99], [3.38, 8.34, 43.88], [8.64, 5.89, 43.88], [5.49, 3.07, 43.88], [0.22, 0.62, 43.88], [1.8, 9.74, 43.19], [7.06, 4.48, 43.18], [9.7, 2.2, 42.84], [4.43, 1.49, 42.85], [4.43, 6.76, 42.84], [9.7, 7.47, 42.85], [1.8, 4.48, 42.51], [7.07, 9.74, 42.51], [0.22, 5.89, 41.82], [5.49, 8.33, 41.82], [8.64, 0.63, 41.82], [3.38, 3.07, 41.82], [5.88, 5.5, 41.7], [8.24, 3.46, 41.69], [0.62, 8.73, 41.7], [2.99, 0.23, 41.7], [5.82, 0.66, 41.28], [3.04, 5.92, 41.28], [8.31, 8.3, 41.28], [0.56, 3.04, 41.28], [9.7, 9.74, 40.4], [4.43, 9.74, 40.4], [4.43, 4.48, 40.4], [9.7, 4.48, 40.4], [2.14, 1.84, 40.4], [6.72, 7.12, 40.4], [1.46, 7.12, 40.4], [7.4, 1.84, 40.4], [3.05, 8.3, 39.53], [5.82, 3.04, 39.53], [0.55, 0.66, 39.53], [8.31, 5.92, 39.53], [2.98, 3.46, 39.11], [0.62, 5.5, 39.11], [8.25, 0.23, 39.11], [5.88, 8.73, 39.11], [8.64, 3.07, 38.99], [3.38, 0.63, 38.99], [0.23, 8.33, 38.99], [5.49, 5.89, 38.99], [7.04, 4.45, 38.33], [1.84, 9.76, 38.3], [4.43, 7.48, 37.98], [9.71, 6.73, 37.99], [9.74, 1.51, 38.0], [4.4, 2.21, 37.96], [7.1, 9.76, 37.64], [1.72, 4.42, 37.64], [5.54, 0.65, 36.97], [0.14, 3.08, 36.9], [3.28, 5.91, 37.02], [8.7, 8.36, 36.75], [0.73, 0.31, 36.84], [3.06, 8.76, 36.74], [5.82, 3.45, 36.78], [8.26, 5.45, 36.91], [0.49, 5.9, 36.44], [8.4, 0.63, 36.39], [2.97, 3.03, 36.4], [5.89, 8.39, 36.4], [4.28, 4.55, 35.62], [9.67, 4.46, 35.43], [9.91, 9.77, 35.59], [4.55, 9.87, 35.51], [7.35, 6.99, 35.78], [1.31, 1.97, 35.35], [6.86, 1.88, 35.62], [2.04, 7.09, 35.65], [8.02, 3.29, 34.64], [0.7, 8.35, 34.68], [5.71, 5.99, 34.94], [3.02, 0.79, 34.51], [5.91, 0.57, 34.23], [2.96, 5.78, 34.21], [0.73, 3.69, 34.27], [3.71, 8.7, 33.9], [8.53, 6.01, 34.33], [5.0, 3.6, 33.85], [0.24, 0.5, 34.09], [1.83, 9.74, 33.6], [6.9, 4.65, 33.54], [4.47, 1.74, 33.35], [4.55, 6.91, 33.32], [6.19, 6.19, 32.27]], "relaxed_positions_A": [[2.62, 0.0, 6.91], [1.22, 1.54, 7.17], [4.03, 3.74, 7.17], [10.52, 0.0, 8.5], [2.63, 2.63, 8.55], [1.36, 3.93, 9.9], [3.9, 1.35, 9.9], [0.0, 2.63, 11.18], [2.63, 0.0, 11.2], [3.99, 3.99, 12.5], [1.28, 1.28, 12.5], [2.63, 2.63, 13.84], [0.0, 0.0, 13.84], [3.99, 1.28, 15.19], [1.28, 3.99, 15.19], [2.63, 0.0, 16.49], [0.0, 2.63, 16.49], [1.36, 1.36, 17.79], [3.91, 3.91, 17.79], [0.0, 0.0, 19.13], [2.63, 2.63, 19.13], [1.36, 3.91, 20.48], [3.91, 1.36, 20.48], [0.0, 2.63, 21.78], [2.63, 0.0, 21.78], [3.99, 3.99, 23.08], [1.28, 1.28, 23.08], [2.63, 2.63, 24.42], [0.0, 0.0, 24.42], [3.99, 1.28, 25.77], [1.28, 3.99, 25.77], [2.63, 0.0, 27.06], [0.02, 2.6, 27.07], [1.4, 1.37, 28.4], [4.02, 4.0, 28.38], [10.46, 0.11, 29.75], [2.6, 2.89, 29.61], [1.25, 3.75, 31.15], [4.07, 1.48, 30.88], [1.87, 4.6, 33.06], [2.62, 5.27, 6.91], [1.22, 6.8, 7.17], [4.03, 9.0, 7.17], [10.52, 5.27, 8.5], [2.63, 7.9, 8.55], [1.36, 9.19, 9.9], [3.9, 6.61, 9.9], [0.0, 7.89, 11.18], [2.63, 5.27, 11.2], [3.99, 9.25, 12.5], [1.28, 6.54, 12.5], [2.63, 7.89, 13.84], [0.0, 5.26, 13.84], [3.99, 6.54, 15.19], [1.28, 9.25, 15.19], [2.63, 5.26, 16.49], [0.0, 7.89, 16.49], [1.36, 6.62, 17.79], [3.91, 9.17, 17.79], [0.0, 5.26, 19.13], [2.63, 7.89, 19.13], [1.36, 9.17, 20.48], [3.91, 6.62, 20.48], [0.0, 7.89, 21.78], [2.63, 5.26, 21.78], [3.99, 9.25, 23.08], [1.28, 6.54, 23.08], [2.63, 7.89, 24.42], [0.0, 5.26, 24.42], [3.99, 6.54, 25.77], [1.28, 9.25, 25.77], [2.67, 5.21, 27.06], [10.49, 7.93, 27.05], [1.34, 6.6, 28.26], [3.89, 9.16, 28.38], [0.1, 5.13, 29.68], [2.59, 7.8, 29.65], [1.15, 9.0, 31.07], [3.55, 6.36, 30.96], [2.56, 10.54, 31.07], [7.88, 0.0, 6.91], [6.48, 1.54, 7.17], [9.29, 3.74, 7.17], [5.26, 0.0, 8.5], [7.89, 2.63, 8.55], [6.62, 3.93, 9.9], [9.16, 1.35, 9.9], [5.27, 2.63, 11.18], [7.89, 0.0, 11.2], [9.25, 3.99, 12.5], [6.54, 1.28, 12.5], [7.89, 2.63, 13.84], [5.26, 0.0, 13.84], [9.25, 1.28, 15.19], [6.54, 3.99, 15.19], [7.89, 0.0, 16.49], [5.26, 2.63, 16.49], [6.62, 1.36, 17.79], [9.17, 3.91, 17.79], [5.26, 0.0, 19.13], [7.89, 2.63, 19.13], [6.62, 3.91, 20.48], [9.17, 1.36, 20.48], [5.26, 2.63, 21.78], [7.89, 0.0, 21.78], [9.25, 3.99, 23.08], [6.54, 1.28, 23.08], [7.89, 2.63, 24.42], [5.26, 0.0, 24.42], [9.25, 1.28, 25.77], [6.54, 3.99, 25.77], [7.88, 0.02, 27.02], [5.24, 2.64, 27.08], [6.66, 1.36, 28.33], [9.17, 3.88, 28.35], [5.44, 10.42, 29.64], [7.99, 2.56, 29.75], [6.6, 3.58, 31.09], [9.33, 1.49, 31.22], [8.97, 6.55, 32.7], [7.88, 5.27, 6.91], [6.48, 6.8, 7.17], [9.29, 9.0, 7.17], [5.26, 5.27, 8.5], [7.89, 7.9, 8.55], [6.62, 9.19, 9.9], [9.16, 6.61, 9.9], [5.27, 7.89, 11.18], [7.89, 5.27, 11.2], [9.25, 9.25, 12.5], [6.54, 6.54, 12.5], [7.89, 7.89, 13.84], [5.26, 5.26, 13.84], [9.25, 6.54, 15.19], [6.54, 9.25, 15.19], [7.89, 5.26, 16.49], [5.26, 7.89, 16.49], [6.62, 6.62, 17.79], [9.17, 9.17, 17.79], [5.26, 5.26, 19.13], [7.89, 7.89, 19.13], [6.62, 9.17, 20.48], [9.17, 6.62, 20.48], [5.26, 7.89, 21.78], [7.89, 5.26, 21.78], [9.25, 9.25, 23.08], [6.54, 6.54, 23.08], [7.89, 7.89, 24.42], [5.26, 5.26, 24.42], [9.25, 6.54, 25.77], [6.54, 9.25, 25.77], [7.87, 5.27, 27.1], [5.27, 7.87, 27.1], [6.61, 6.61, 28.46], [9.18, 9.27, 28.33], [5.77, 5.66, 30.45], [7.93, 7.96, 29.66], [6.5, 8.99, 31.12], [9.49, 6.84, 30.75], [7.84, 0.03, 31.6], [8.21, 8.11, 53.59], [10.05, 1.59, 51.54], [9.64, 7.37, 52.41], [1.81, 4.59, 51.89], [7.25, 9.34, 52.24], [10.44, 5.46, 51.98], [5.6, 8.11, 51.56], [9.16, 10.42, 51.92], [3.46, 3.35, 51.67], [8.48, 2.93, 51.38], [0.6, 8.34, 51.38], [2.96, 0.14, 51.43], [6.19, 0.31, 51.2], [2.97, 5.97, 50.91], [8.39, 8.12, 50.73], [0.78, 3.03, 50.93], [9.8, 9.5, 50.04], [4.48, 9.63, 50.52], [4.31, 4.51, 50.11], [9.54, 4.4, 50.21], [2.53, 1.78, 50.33], [6.69, 7.21, 50.02], [1.59, 7.2, 50.0], [7.22, 1.75, 50.14], [3.13, 8.39, 49.25], [5.74, 3.03, 49.34], [0.44, 0.73, 49.5], [8.2, 5.8, 49.32], [2.95, 3.46, 48.87], [0.53, 5.49, 48.98], [8.27, 0.22, 48.93], [5.84, 8.77, 48.84], [8.56, 3.04, 48.69], [3.37, 0.68, 48.69], [0.35, 8.35, 48.55], [5.45, 5.86, 48.9], [7.05, 4.44, 48.06], [1.89, 9.84, 48.06], [4.42, 7.53, 47.73], [9.67, 6.74, 47.73], [9.69, 1.48, 47.77], [4.39, 2.21, 47.69], [7.06, 9.77, 47.41], [1.76, 4.48, 47.42], [5.48, 0.64, 46.72], [0.22, 3.09, 46.72], [3.37, 5.9, 46.72], [8.63, 8.35, 46.72], [0.61, 0.25, 46.6], [2.97, 8.74, 46.59], [5.87, 3.48, 46.6], [8.24, 5.5, 46.6], [0.54, 5.93, 46.18], [8.3, 0.67, 46.18], [3.04, 3.05, 46.18], [5.81, 8.31, 46.18], [4.42, 4.49, 45.31], [9.69, 4.49, 45.3], [9.69, 9.76, 45.31], [4.42, 9.76, 45.3], [7.4, 7.12, 45.3], [1.45, 1.87, 45.31], [6.71, 1.87, 45.31], [2.13, 7.12, 45.3], [8.3, 3.05, 44.43], [0.55, 8.32, 44.43], [5.81, 5.93, 44.43], [3.04, 0.67, 44.43], [8.24, 8.74, 44.01], [5.88, 0.25, 44.01], [2.98, 5.51, 44.01], [0.61, 3.48, 44.01], [3.37, 8.35, 43.89], [8.63, 5.9, 43.89], [5.48, 3.08, 43.89], [0.22, 0.64, 43.89], [1.79, 9.76, 43.2], [7.06, 4.49, 43.2], [9.69, 2.22, 42.86], [4.42, 1.51, 42.86], [4.42, 6.77, 42.86], [9.69, 7.48, 42.86], [1.79, 4.49, 42.52], [7.06, 9.76, 42.53], [0.21, 5.9, 41.83], [5.48, 8.35, 41.83], [8.63, 0.64, 41.83], [3.37, 3.09, 41.83], [5.87, 5.51, 41.71], [8.24, 3.47, 41.71], [0.61, 8.74, 41.71], [2.98, 0.24, 41.71], [5.81, 0.67, 41.3], [3.04, 5.93, 41.3], [8.3, 8.32, 41.3], [0.55, 3.05, 41.3], [9.69, 9.76, 40.42], [4.42, 9.76, 40.42], [4.42, 4.49, 40.42], [9.69, 4.49, 40.42], [2.14, 1.86, 40.42], [6.71, 7.13, 40.42], [1.45, 7.13, 40.42], [7.4, 1.86, 40.42], [3.04, 8.32, 39.54], [5.81, 3.05, 39.54], [0.55, 0.67, 39.54], [8.3, 5.93, 39.54], [2.97, 3.47, 39.13], [0.62, 5.51, 39.13], [8.24, 0.24, 39.13], [5.87, 8.74, 39.12], [8.63, 3.09, 39.01], [3.37, 0.64, 39.01], [0.22, 8.35, 39.01], [5.48, 5.9, 39.01], [7.04, 4.46, 38.34], [1.83, 9.76, 38.3], [4.42, 7.5, 37.98], [9.71, 6.75, 37.98], [9.72, 1.52, 38.0], [4.39, 2.23, 37.97], [7.09, 9.78, 37.64], [1.72, 4.43, 37.65], [5.52, 0.66, 36.98], [0.14, 3.08, 36.93], [3.29, 5.92, 37.03], [8.69, 8.37, 36.77], [0.7, 0.31, 36.86], [3.05, 8.77, 36.77], [5.81, 3.47, 36.82], [8.26, 5.47, 36.93], [0.5, 5.92, 36.45], [8.37, 0.64, 36.4], [2.97, 3.03, 36.42], [5.88, 8.4, 36.41], [4.28, 4.54, 35.62], [9.67, 4.46, 35.45], [9.88, 9.79, 35.6], [4.53, 9.87, 35.52], [7.34, 6.99, 35.78], [1.31, 1.97, 35.36], [6.82, 1.9, 35.6], [2.06, 7.09, 35.62], [8.03, 3.29, 34.68], [0.71, 8.37, 34.73], [5.71, 5.98, 34.94], [3.01, 0.78, 34.52], [5.89, 0.53, 34.24], [2.98, 5.75, 34.21], [0.73, 3.69, 34.32], [3.66, 8.65, 33.96], [8.54, 6.02, 34.34], [5.1, 3.48, 33.97], [0.23, 0.51, 34.11], [1.81, 9.74, 33.61], [6.91, 4.64, 33.54], [4.47, 1.7, 33.31], [4.54, 6.9, 33.3], [6.2, 6.19, 32.29]], "largest_force_eV_per_A": 0.021}, "notes_on_the_results": {"warnings": ["Cu₂ZnGeS₄'s bare levels, and so the dipole, are those of its partly filled plane, and may be far from a real surface's. So may the line-up, where the crystals hardly bond.", "In₂O₃'s bare levels, and so the dipole, are those of its partly filled plane, and may be far from a real surface's. So may the line-up, where the crystals hardly bond.", "In r²SCAN's narrower gaps the two crystals' bands overlap, so charge that passes between them may make the offsets too small.", "The joined cell has rearranged, moving an atom of Cu in Cu₂ZnGeS₄ by 1.7 Å, and another search could end elsewhere.", "The crystals have begun to react or mix, and the values include that. These atoms have lost at least half of their shortest bonds to their own crystal, and are bonded to the other: 2 Cu of Cu₂ZnGeS₄ (from S to O).", "Alone, the slab of In₂O₃ has rearranged, moving an atom of O by 3.0 Å. Its bare levels are that slab's, and the work is measured against it.", "The joined cell is the search's own, and wasn't started again from the lower bare film, so it may not be the lowest. A lower one would have a higher work, and could have another line-up and dipole.", "The comparison with measurements had each search's own bare slabs and joined cell, so it doesn't test a work that is found this way."]}, "run_times": ["structure search with the learned potential PET-MAD and D3 (320 atoms): 1,714 s on 16 vCPUs (AMD EPYC).", "r²SCAN+rVV10 potentials and edges of a bulk crystal in our DFT code, 2 runs (8 to 40 atoms): 7 to 42 s each on 16 vCPUs (AMD EPYC, Intel Xeon).", "HSE06 band edges of a bulk crystal in our DFT code (8 atoms): 18 s on 16 vCPUs (AMD EPYC).", "HSE06 band edges of a bulk crystal in our DFT code (40 atoms): 15 s on 60 vCPUs (AMD EPYC).", "r²SCAN+rVV10 relaxation of a slab in our DFT code, 5 runs (160 to 320 atoms): 192 to 2,174 s each on 16 vCPUs (AMD EPYC).", "r²SCAN+rVV10 single point of a slab in our DFT code, 5 runs (160 to 320 atoms): 103 to 885 s each on 16 vCPUs (AMD EPYC, Intel Xeon).", "r²SCAN+rVV10 relaxation of the film that starts from the table's slab in our DFT code (160 atoms): 382 s on 16 vCPUs (Intel Xeon).", "r²SCAN+rVV10 single point of the film that starts from the table's slab in our DFT code (160 atoms): 109 s on 16 vCPUs (Intel Xeon).", "HSE06 band edges of Cu₂ZnGeS₄, at listed points and over the zone, in our DFT code (8 atoms): 19 s on 16 vCPUs (Intel Xeon).", "HSE06 band edges of In₂O₃, at listed points and over the zone, in our DFT code (40 atoms): 23 s on 16 vCPUs (Intel Xeon)."]}